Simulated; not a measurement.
{"reaction": "HfCl4 + SiH(CH3)3 → HfHCl3 + SiCl(CH3)3", "what": "Exchange of ligands in the gas: Cl on Hf changes places with H on the Si of SiH(CH3)3.", "about": "One reaction of two uncharged molecules in the gas. The first is a precursor for atomic layer or chemical vapour deposition, a fragment of one or the product of its earlier exchanges, and the other a co-reactant, etchant, by-product or radical that it may meet. Such reactions run where doses overlap, and are only analogues of those on a surface. The reaction was listed by rule, so the same pair may react faster in another way, and its molecules may never have been made. Each is taken as a monomer, though some, such as BH3 and many of Al's, dimerise. Formulas show which atoms are joined, and no multiple bonds.", "method": {"program": "PySCF 2.15.1, in Gaussian basis sets with density fitting. Elements beyond Kr have scalar-relativistic core potentials, and lighter ones no relativity.", "search": "The learned potential OrbMol-v2 searched each molecule's shapes, conformers and spins. It sought the path from random guesses with the bonds half made, and by drawing the free molecules together, and followed each saddle down on both sides. Isomers of one complex are taken to interconvert freely.", "structures": "The lowest few forms of each molecule and the lowest path's saddles were relaxed in ωB97X-D3(BJ), in def2-TZVP with def2-SVP on C and H. So were that path's intermediates, and the reactants' complex and the deepest one where the potential binds them by over 34 kJ/mol, in one whole spin. That functional also gave the harmonic vibrations (by finite differences), the dipoles, the Mayer bond orders and the Hirshfeld charges, whose free atoms are spherical, spin-restricted Hartree–Fock ones.", "energies": "Single points on those structures in def2-TZVPD, with no counterpoise correction. ωB97M-V is the main method, and each molecule has the spin that is lowest in it. Open shells are unrestricted, and so is a singlet saddle, pair's complex or molecule with a partly filled d shell, where ωB97X-D3(BJ) finds that lower. Those states were tested for stability only in that functional, from which the others start. The d⁰ molecules of Cr, Ru and Os were tested too, unless a doubt says otherwise, but are taken as open shells only where all four functionals prefer that by 8 kJ/mol or more, since exact exchange favours it. Other singlet molecules are restricted and untested. r²SCAN has no exact exchange, and usually puts barriers too low. Spin–orbit coupling is left out, but for the levels of free O, OH and halogen atoms, which are from separate first-order PBE0 runs in our DFT code.", "CCSD(T)": "On restricted Hartree–Fock orbitals with a frozen core, in def2-TZVPP, plus MP2's change on going to def2-QZVPP. It isn't extrapolated to a complete basis. Transition metals' outer s and p shells, and the d shells of Ga to Br and In to I, are correlated in these valence bases with no counterpoise correction, which overbinds their saddles and complexes (by up to 26 kJ/mol, or 39%, in a few tests in MP2).", "thermal_terms": "Ideal gases at 1 bar, of rigid rotors with unscaled harmonic vibrations, each in one conformer. The entropy of modes under about 100 cm⁻¹ is damped by Grimme's formula. All the methods share these terms.", "rates": "Transition-state theory from the free reactants over each saddle, with Eckart's tunnelling. That is in series with their meeting, as hard spheres 5 Å across, and with the products' parting, by detailed balance with such a meeting (or for a single product, with its falling apart at kT/h). They're forward rates, in the limit of high pressure, with any complex in a steady state. An error of 10 kJ/mol changes one eightfold at 300 °C. The shared entropies' error can be tenfold too, and isn't in the spread."}, "known_errors": ["Against measurements on small molecules, ωB97M-V missed three of our five marks. Its reaction enthalpies are off by 7 kJ/mol on average (8%) in 27 cases with no transition metal, which passed, and by 20 (24%) in 14 with one, which missed. Its 16 rates of abstraction are off threefold on average, which passed. Its 12 other rates are off twentyfold, and their changes between like cases by 106%, which missed. The worst are its only two of transition metals: Ti(NMe2)4 with NH3 is ten million times too slow, for no known reason, and Fe(CO)4 with H2, which changes spin, 20,000 times too fast. Its 20 activation energies are off by 7 kJ/mol (42%), which missed. In that order CCSD(T), which lacks that Ti case, is off by 6%, 16%, elevenfold, eightfold and 21%. Four more cases have no calculated rate. Nearly all the rates are of silanes and germanes, and none is of Mo, W, Ru, Rh or Ir, nor of an exchange between centres, a silylation, an addition to an oxo or a transfer of O.", "In 47 random cases with a rate, most of them small, a separate search from other random starts gave one over ten times higher in 1 (2%), by 300,000 times, and over ten times lower in 2.", "DFT refines only the potential's lowest saddle for a stage, unless that fails. "], "molecules": {"HfCl4": {"spin": "singlet", "reacting_bonds": ["Hf–Cl 2.31 Å, order 1.17"], "charges_e": ["Hf +0.66"], "dipole_D": 0.0, "symmetry_number": 12}, "SiH(CH3)3": {"spin": "singlet", "reacting_bonds": ["Si–H 1.49 Å, order 0.94"], "charges_e": ["Si +0.36"], "dipole_D": 0.64, "symmetry_number": 3}, "HfHCl3": {"spin": "singlet", "reacting_bonds": ["Hf–H 1.83 Å, order 0.98"], "charges_e": ["Hf +0.66"], "dipole_D": 0.1, "symmetry_number": 3}, "SiCl(CH3)3": {"spin": "singlet", "reacting_bonds": ["Si–Cl 2.08 Å, order 1.09"], "charges_e": ["Si +0.39"], "dipole_D": 2.32, "symmetry_number": 3}}, "reaction_enthalpy_at_298_K_kJ_mol": {"ωB97M-V": 79.0, "PW6B95-D3(BJ)": 86.2, "PBE0-D3(BJ)": 84.5, "r²SCAN-D4": 88.6, "CCSD(T)": 87.7, "range": "9.6 kJ/mol, 11% of their mean size", "signs": "agree"}, "of_which_zero_point_kJ_mol": -3.5, "reaction_entropy_at_298_K_J_mol_K": 12.5, "ωB97M-V_reaction_free_energy_at_1_bar_kJ_mol": {"100 °C": 74.1, "200 °C": 72.5, "300 °C": 70.8, "400 °C": 68.9}, "paths": [{"whole_spin": "singlet", "tries": 128, "path": "The lowest found. A lower one may exist.", "stages": [{"saddle_between": "the reactants' complex and the products' complex, by descents in DFT", "imaginary_mode_cm-1": "116i", "enthalpy_over_the_free_reactants_at_298_K_kJ_mol": {"ωB97M-V": 91.2, "PW6B95-D3(BJ)": 86.3, "PBE0-D3(BJ)": 84.2, "r²SCAN-D4": 91.7, "CCSD(T)": 96.6, "range": "12.4 kJ/mol, 14% of their mean size", "signs": "agree"}, "of_which_zero_point_kJ_mol": 3.9, "entropy_at_298_K_J_mol_K": -163.6, "parting": ["Hf–Cl 2.52 Å, order 0.61", "Si–H 1.78 Å, order 0.35"], "forming": ["Hf–H 1.88 Å, order 0.56", "Si–Cl 2.38 Å, order 0.60"], "other_bonds_between_the_two": ["Hf–Si 3.14 Å, order 0.20"], "charge_on_the_first_reactants_atoms_e": -0.09, "structure_Å": "Hf 0.00 0.00 0.00; Cl 0.89 1.09 1.87; Cl -1.90 -1.19 -1.13; Cl 1.38 -1.89 -0.12; Cl 0.38 1.52 -1.71; C -1.49 -1.89 2.25; H -2.07 -2.48 2.99; H -0.86 -1.18 2.80; H -0.84 -2.61 1.72; Si -2.73 -1.10 1.09; H -1.62 0.28 0.91; C -3.91 -2.48 0.62; H -3.39 -3.37 0.24; H -4.49 -2.77 1.51; H -4.63 -2.15 -0.15; C -3.83 0.27 1.73; H -4.71 -0.16 2.24; H -4.19 0.88 0.89; H -3.29 0.93 2.42"}], "lowest_complexes_found": [{"what": "the reactants' complex", "enthalpy_over_the_free_reactants_at_298_K_kJ_mol": {"ωB97M-V": -31.3, "PW6B95-D3(BJ)": -33.2, "PBE0-D3(BJ)": -33.6, "r²SCAN-D4": -29.3, "range": "4.3 kJ/mol, 14% of their mean size", "signs": "agree"}, "entropy_at_298_K_J_mol_K": -141.3, "parting": ["Hf–Cl 2.34 Å, order 1.09", "Si–H 1.51 Å, order 0.67"], "forming": ["Hf–H 2.13 Å, order 0.22", "Si–Cl 3.66 Å, order 0.00"], "charge_on_the_first_reactants_atoms_e": -0.12}]}], "rates": {"°C": [100, 200, 300, 400], "log10_rate_constant_cm3_per_molecule_and_s": {"ωB97M-V": [-27.8, -25.1, -23.2, -21.9], "PW6B95-D3(BJ)": [-27.2, -24.5, -22.8, -21.6], "PBE0-D3(BJ)": [-26.9, -24.3, -22.6, -21.4], "r²SCAN-D4": [-27.9, -25.1, -23.3, -22.0], "CCSD(T)": [-28.6, -25.7, -23.7, -22.4], "range": [1.7, 1.4, 1.1, 1.0]}, "ωB97M-V_log10_chance_per_collision": [-18.3, -15.6, -13.8, -12.5], "ωB97M-V_limited_at_300_°C_by": "a saddle", "ωB97M-V_tunnelling_factor_at_the_highest_saddle": [1.0, 1.0, 1.0, 1.0]}, "run_times": ["search over shapes, conformers and spins, with the learned potential OrbMol-v2, 4 runs (5 to 14 atoms): 14 to 29 s each on 4 vCPUs (AMD EPYC, Intel Xeon).", "ωB97X-D3(BJ) relaxations and vibrations, and single points in four functionals, in PySCF, 3 runs (5 to 14 atoms): 129 to 279 s each on 8 vCPUs (AMD EPYC, Intel Xeon).", "ωB97X-D3(BJ) relaxations and vibrations, and single points in four functionals, in PySCF (14 atoms): 213 s on 4 vCPUs (AMD EPYC).", "search for a reaction's path, with the learned potential OrbMol-v2, 2 runs (19 atoms): 359 to 632 s each on 16 vCPUs (AMD EPYC, Intel Xeon).", "ωB97X-D3(BJ) saddle search and vibrations, and single points in four functionals, in PySCF (19 atoms): 3,969 s on 16 vCPUs (Intel Xeon).", "ωB97X-D3(BJ) relaxation of a complex, its vibrations, and single points in four functionals, in PySCF (19 atoms): 1,367 s on 16 vCPUs (AMD EPYC).", "CCSD(T) in a triple-zeta basis, and MP2 in that and a quadruple-zeta one, in PySCF (19 atoms): 6,652 s on 32 vCPUs (AMD EPYC).", "CCSD(T) in a triple-zeta basis, and MP2 in that and a quadruple-zeta one, in PySCF, 3 runs (5 to 14 atoms): 132 to 525 s each on 8 vCPUs (AMD EPYC, Intel Xeon).", "CCSD(T) in a triple-zeta basis, and MP2 in that and a quadruple-zeta one, in PySCF (14 atoms): 504 s on 16 vCPUs (AMD EPYC)."]}